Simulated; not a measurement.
{"series": "Wet etching by OH⁻ with N(CH₃)₄⁺, with 3 further water molecules: Ge(SiH₃)–SiH₃, with H or OH on the centre", "what_changes": "the number of OH groups on the centre", "about": "These values are gathered from the members' own records, and the series may have further members that aren't given here. A pair of members is compared in the methods that have both. The methods disagree on it if two put it in opposite orders, each by more than any stated margin, and it's otherwise too close to tell if one is within that margin. Signs are counted likewise. A percentage is null where the mean size is within the margin. Agreement between methods doesn't show that they're right.", "quantities": [{"quantity": "the free-energy barrier at 25 °C, in kJ/mol, as the largest rise from the separate reactants, their complex or an intermediate", "methods_and_checks": ["Each cluster is a free molecule, whose name gives the bond that breaks after a dash, or as atoms 1 and 2 of its SMILES, and one step's rate isn't a film's etch rate. The functionals' values are def2-TZVPD single points by PySCF 2.15.1, in SMD water unless another continuum is named, on B3LYP-D4's structures, which a learned potential proposed, and with B3LYP-D4's vibrations. Any CCSD(T) is Psi4 1.11's DLPNO, with MP2's correction to the basis limit and ωB97M-V's solvation. The separate reactants are the cluster alone, and the etchant with its waters, each at 1 mol/L but for water, which is pure. Every method's barrier is along the path whose top is the lowest found by ωB97M-V, though it may start from a minimum beside that path, and every method's highest free energy is on that same path, which needn't be the lowest by the other methods. These calculations missed their check against measurements. ωB97M-V's barriers are 13 kJ/mol (17%) off on average for molecules in water, and order 49 of 53 clearly different pairs rightly, but its differences are about as far off as the measured ones are large. Against films' etch rates it's 27 kJ/mol (30%) off for Si, Ge and their compounds, and 44 (54%) too low for metals' oxides. It orders only 24 of 35 clear pairs of films rightly, and wrongly makes nitride faster than silica in dilute HF, and Ge slower than Si in H₂O₂.", "Water's own path also runs in such a bath, so a barrier above water's doesn't mean that this etchant slows the step.", "The etchant's parts start together, and the cost of bringing them together from a dilute bath is left out."], "members": [{"member": "GeH₂(SiH₃)–SiH₃", "note": "Direct. Its zero leaves out the coming together of C₄H₁₂N⁺ and OH⁻ from a dilute bath, whose free energy is +6 kJ/mol by ωB97M-V at 1 mol/L, from three waters round each.", "ωB97M-V": 115.1, "PBE0-D3(BJ)": 112.7, "r²SCAN-D4": 117.7, "LC-ωPBE-D3(BJ)": 123.2, "ωB97M-V in C-PCM": 107.3}, {"member": "GeH(SiH₃)(OH)–SiH₃", "note": "Direct. Its zero leaves out the coming together of C₄H₁₂N⁺ and OH⁻ from a dilute bath, whose free energy is +6 kJ/mol by ωB97M-V at 1 mol/L, from three waters round each. Its record lists a doubt.", "ωB97M-V": 80.6, "PBE0-D3(BJ)": 86.5, "r²SCAN-D4": 90.6, "LC-ωPBE-D3(BJ)": 95.7, "ωB97M-V in C-PCM": 78.6}, {"member": "Ge(SiH₃)(OH)₂–SiH₃", "note": "Associative. Its zero leaves out the coming together of C₄H₁₂N⁺ and OH⁻ from a dilute bath, whose free energy is +6 kJ/mol by ωB97M-V at 1 mol/L, from three waters round each.", "ωB97M-V": 68.1, "PBE0-D3(BJ)": 67.3, "r²SCAN-D4": 72.6, "LC-ωPBE-D3(BJ)": 78.8, "ωB97M-V in C-PCM": 62.0}], "agreement": {"margin": 4.0, "all methods": {"on_each_member's_sign": {"agree": 3, "disagree": 0}, "on_each_pair's_order": {"agree": 3, "disagree": 0}}, "PBE0-D3(BJ) against ωB97M-V": {"on_each_member's_sign": {"agree": 3, "disagree": 0}, "on_each_pair's_order": {"agree": 3, "disagree": 0}, "mean_difference": 0.9, "mean_absolute_difference_as_percent_of_the_mean_size": 3.4, "mean_absolute_difference_in_changes_between_members_as_percent_of_their_mean_size": 17.7}, "r²SCAN-D4 against ωB97M-V": {"on_each_member's_sign": {"agree": 3, "disagree": 0}, "on_each_pair's_order": {"agree": 3, "disagree": 0}, "mean_difference": 5.7, "mean_absolute_difference_as_percent_of_the_mean_size": 6.5, "mean_absolute_difference_in_changes_between_members_as_percent_of_their_mean_size": 15.7}, "LC-ωPBE-D3(BJ) against ωB97M-V": {"on_each_member's_sign": {"agree": 3, "disagree": 0}, "on_each_pair's_order": {"agree": 3, "disagree": 0}, "mean_difference": 11.3, "mean_absolute_difference_as_percent_of_the_mean_size": 12.9, "mean_absolute_difference_in_changes_between_members_as_percent_of_their_mean_size": 14.9}, "ωB97M-V in C-PCM against ωB97M-V": {"on_each_member's_sign": {"agree": 3, "disagree": 0}, "on_each_pair's_order": {"agree": 3, "disagree": 0}, "mean_difference": -5.3, "mean_absolute_difference_as_percent_of_the_mean_size": 6.0, "mean_absolute_difference_in_changes_between_members_as_percent_of_their_mean_size": 12.3}}}, {"quantity": "the path's highest free energy above the separate reactants at 25 °C, in kJ/mol", "methods_and_checks": ["Each cluster is a free molecule, whose name gives the bond that breaks after a dash, or as atoms 1 and 2 of its SMILES, and one step's rate isn't a film's etch rate. The functionals' values are def2-TZVPD single points by PySCF 2.15.1, in SMD water unless another continuum is named, on B3LYP-D4's structures, which a learned potential proposed, and with B3LYP-D4's vibrations. Any CCSD(T) is Psi4 1.11's DLPNO, with MP2's correction to the basis limit and ωB97M-V's solvation. The separate reactants are the cluster alone, and the etchant with its waters, each at 1 mol/L but for water, which is pure. Every method's barrier is along the path whose top is the lowest found by ωB97M-V, though it may start from a minimum beside that path, and every method's highest free energy is on that same path, which needn't be the lowest by the other methods. These calculations missed their check against measurements. ωB97M-V's barriers are 13 kJ/mol (17%) off on average for molecules in water, and order 49 of 53 clearly different pairs rightly, but its differences are about as far off as the measured ones are large. Against films' etch rates it's 27 kJ/mol (30%) off for Si, Ge and their compounds, and 44 (54%) too low for metals' oxides. It orders only 24 of 35 clear pairs of films rightly, and wrongly makes nitride faster than silica in dilute HF, and Ge slower than Si in H₂O₂.", "Water's own path also runs in such a bath, so a barrier above water's doesn't mean that this etchant slows the step.", "The etchant's parts start together, and the cost of bringing them together from a dilute bath is left out."], "members": [{"member": "GeH₂(SiH₃)–SiH₃", "ωB97M-V": 115.1, "PBE0-D3(BJ)": 112.7, "r²SCAN-D4": 117.7, "LC-ωPBE-D3(BJ)": 123.2, "ωB97M-V in C-PCM": 107.3}, {"member": "GeH(SiH₃)(OH)–SiH₃", "ωB97M-V": 80.6, "PBE0-D3(BJ)": 86.5, "r²SCAN-D4": 89.3, "LC-ωPBE-D3(BJ)": 95.7, "ωB97M-V in C-PCM": 77.4}, {"member": "Ge(SiH₃)(OH)₂–SiH₃", "ωB97M-V": 67.5, "PBE0-D3(BJ)": 64.9, "r²SCAN-D4": 66.1, "LC-ωPBE-D3(BJ)": 78.7, "ωB97M-V in C-PCM": 58.0}], "agreement": {"margin": 4.0, "all methods": {"on_each_member's_sign": {"agree": 3, "disagree": 0}, "on_each_pair's_order": {"agree": 3, "disagree": 0}}, "PBE0-D3(BJ) against ωB97M-V": {"on_each_member's_sign": {"agree": 3, "disagree": 0}, "on_each_pair's_order": {"agree": 3, "disagree": 0}, "mean_difference": 0.3, "mean_absolute_difference_as_percent_of_the_mean_size": 4.1, "mean_absolute_difference_in_changes_between_members_as_percent_of_their_mean_size": 17.9}, "r²SCAN-D4 against ωB97M-V": {"on_each_member's_sign": {"agree": 3, "disagree": 0}, "on_each_pair's_order": {"agree": 3, "disagree": 0}, "mean_difference": 3.3, "mean_absolute_difference_as_percent_of_the_mean_size": 4.8, "mean_absolute_difference_in_changes_between_members_as_percent_of_their_mean_size": 21.2}, "LC-ωPBE-D3(BJ) against ωB97M-V": {"on_each_member's_sign": {"agree": 3, "disagree": 0}, "on_each_pair's_order": {"agree": 3, "disagree": 0}, "mean_difference": 11.5, "mean_absolute_difference_as_percent_of_the_mean_size": 13.1, "mean_absolute_difference_in_changes_between_members_as_percent_of_their_mean_size": 14.7}, "ωB97M-V in C-PCM against ωB97M-V": {"on_each_member's_sign": {"agree": 3, "disagree": 0}, "on_each_pair's_order": {"agree": 3, "disagree": 0}, "mean_difference": -6.83, "mean_absolute_difference_as_percent_of_the_mean_size": 7.8, "mean_absolute_difference_in_changes_between_members_as_percent_of_their_mean_size": 13.2}}}]}